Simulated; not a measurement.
{"formula": "La7GdO12", "space_group": "I2_12_12_1", "property": "band gap", "method": {"name": "HSE06, without phonons or spin–orbit coupling", "program": "dft"}, "notes": ["The least direct gap is taken within one spin.", "HSE06 with spin–orbit coupling isn't set up here for magnets.", "Coordinates of k are in the reciprocal axes of the conventional cell.", "The remaining notes are on the crystal's structure and ground state.", "r²SCAN can choose the wrong magnetic order, or give one to a crystal that really has none."], "caution": "The crystal's structure or ground state is in some doubt; see the notes after the results.", "values": {"band_gap_eV": 5.0, "gap_type": "between opposite spins", "valence_top_at": "zone-boundary point k = (0, 0, 1)", "conduction_bottom_at": "Γ", "least_direct_gap_eV": 5.08, "least_direct_gap_at": "Γ", "band_gap_with_spin_orbit_eV": null}, "structure": {"cell": {"a": 11.294, "b": 11.302, "c": 11.319}, "sites": [["La", "4a", 0.2208, 0, 0.25], ["La", "4a", 0.724, 0, 0.25], ["La", "4b", 0.25, 0.7783, 0], ["La", "4c", 0, 0.25, 0.2186], ["La", "4c", 0, 0.25, 0.7234], ["La", "8d", 0.0011, 0.0038, 0.9975], ["Gd", "4b", 0.25, 0.2811, 0], ["O", "8d", 0.1006, 0.1375, 0.3713], ["O", "8d", 0.108, 0.3556, 0.8741], ["O", "8d", 0.1284, 0.1019, 0.6405], ["O", "8d", 0.129, 0.3973, 0.1356], ["O", "8d", 0.1391, 0.3725, 0.6027], ["O", "8d", 0.1442, 0.1335, 0.0978]], "relaxed_in": "r²SCAN", "starting_structure": "a guess, made by putting other elements into another crystal's structure, and relaxing or resizing it with learned potentials"}, "ground_state": {"method": "r²SCAN", "program": "dft", "energy_above_hull_meV_per_atom": 8, "band_gap_eV": 3.93, "magnetic_order": "ferromagnetic", "kind_of_order_is_decided_in_this_method": false}, "notes_on_the_results": {"notes": ["The valence top is in the majority spin, and the conduction bottom in the other.", "The remaining notes are on the crystal's structure and ground state.", "The magnetic order is undecided, since the lowest states are too close to rank with confidence."], "on_the_method": {"known_error": "In our tests on crystals other than halides to which it gave 4 to 6 eV, HSE06 missed 14 measured band gaps by 0.4 eV on average, nearly always too narrow, and 28 edges of absorption by as much, either way."}}, "run_times": {"this_property": ["HSE06 single point with band energies (40 atoms, 2×2×2 k-mesh, bands at 2 k-points, spin-polarised): 86 s on 32 vCPUs (AMD EPYC)."]}}